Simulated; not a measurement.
{"reaction": "Ir(acac)(CO)2 + SiH2Cl2 → Ir(SiH2Cl)(acac)Cl(CO)2", "what": "Oxidative addition in the gas: the metal inserts into the Si–Cl bond of SiH2Cl2.", "abbreviations": {"acac": "acetylacetonate, C5H7O2"}, "about": "One reaction of two uncharged molecules in the gas. The first is a precursor for atomic layer or chemical vapour deposition, a fragment of one or the product of its earlier exchanges, and the other a co-reactant, etchant, by-product or radical that it may meet. Such reactions run where doses overlap, and are only analogues of those on a surface. The reaction was listed by rule, so the same pair may react faster in another way, and its molecules may never have been made. Each is taken as a monomer, though some, such as BH3 and many of Al's, dimerise. Formulas show which atoms are joined, and no multiple bonds.", "method": {"program": "PySCF 2.15.1, in Gaussian basis sets with density fitting. Elements beyond Kr have scalar-relativistic core potentials, and lighter ones no relativity.", "search": "The learned potential OrbMol-v2 searched each molecule's shapes, conformers and spins. It sought the path from random guesses with the bonds half made, and by drawing the free molecules together, and followed each saddle down on both sides. Isomers of one complex are taken to interconvert freely.", "structures": "The lowest few forms of each molecule and the lowest path's saddles were relaxed in ωB97X-D3(BJ), in def2-TZVP with def2-SVP on C and H. So were that path's intermediates, and the reactants' complex and the deepest one where the potential binds them by over 34 kJ/mol, in one whole spin. That functional also gave the harmonic vibrations (by finite differences), the dipoles, the Mayer bond orders and the Hirshfeld charges, whose free atoms are spherical, spin-restricted Hartree–Fock ones.", "energies": "Single points on those structures in def2-TZVPD, with no counterpoise correction. ωB97M-V is the main method, and each molecule has the spin that is lowest in it. Open shells are unrestricted, and so is a singlet saddle, pair's complex or molecule with a partly filled d shell, where ωB97X-D3(BJ) finds that lower. Those states were tested for stability only in that functional, from which the others start. The d⁰ molecules of Cr, Ru and Os were tested too, unless a doubt says otherwise, but are taken as open shells only where all four functionals prefer that by 8 kJ/mol or more, since exact exchange favours it. Other singlet molecules are restricted and untested. r²SCAN has no exact exchange, and usually puts barriers too low. Spin–orbit coupling is left out, but for the levels of free O, OH and halogen atoms, which are from separate first-order PBE0 runs in our DFT code.", "thermal_terms": "Ideal gases at 1 bar, of rigid rotors with unscaled harmonic vibrations, each in one conformer. The entropy of modes under about 100 cm⁻¹ is damped by Grimme's formula. All the methods share these terms.", "rates": "Transition-state theory from the free reactants over each saddle, with Eckart's tunnelling. That is in series with their meeting, as hard spheres 5 Å across, and with the products' parting, by detailed balance with such a meeting (or for a single product, with its falling apart at kT/h). They're forward rates, in the limit of high pressure, with any complex in a steady state. An error of 10 kJ/mol changes one eightfold at 300 °C. The shared entropies' error can be tenfold too, and isn't in the spread."}, "known_errors": ["Against measurements on small molecules, ωB97M-V missed three of our five marks. Its reaction enthalpies are off by 7 kJ/mol on average (8%) in 27 cases with no transition metal, which passed, and by 20 (24%) in 14 with one, which missed. Its 16 rates of abstraction are off threefold on average, which passed. Its 12 other rates are off twentyfold, and their changes between like cases by 106%, which missed. The worst are its only two of transition metals: Ti(NMe2)4 with NH3 is ten million times too slow, for no known reason, and Fe(CO)4 with H2, which changes spin, 20,000 times too fast. Its 20 activation energies are off by 7 kJ/mol (42%), which missed. In that order CCSD(T), which lacks that Ti case, is off by 6%, 16%, elevenfold, eightfold and 21%. Four more cases have no calculated rate. Nearly all the rates are of silanes and germanes, and none is of Mo, W, Ru, Rh or Ir, nor of an exchange between centres, a silylation, an addition to an oxo or a transfer of O.", "In 47 random cases with a rate, most of them small, a separate search from other random starts gave one over ten times higher in 1 (2%), by 300,000 times, and over ten times lower in 2.", "DFT refines only the potential's lowest saddle for a stage, unless that fails. "], "molecules": {"Ir(acac)(CO)2": {"spin": "singlet", "charges_e": ["Ir +0.09"], "dipole_D": 4.24, "symmetry_number": 2}, "SiH2Cl2": {"spin": "singlet", "reacting_bonds": ["Si–Cl 2.04 Å, order 1.18"], "charges_e": ["Si +0.35"], "dipole_D": 1.23, "symmetry_number": 2}, "Ir(SiH2Cl)(acac)Cl(CO)2": {"spin": "singlet", "reacting_bonds": ["Ir–Si 2.35 Å, order 0.86", "Ir–Cl 2.34 Å, order 0.74"], "charges_e": ["Ir +0.20"], "dipole_D": 4.34, "symmetry_number": 1}}, "the_parted_bond_in_the_product": "Si–Cl 3.05 Å, order 0.11", "reaction_enthalpy_at_298_K_kJ_mol": {"ωB97M-V": -6.4, "PW6B95-D3(BJ)": 6.7, "PBE0-D3(BJ)": -3.4, "r²SCAN-D4": -5.9, "range": "13.1 kJ/mol, of values near zero", "signs": "differ"}, "of_which_zero_point_kJ_mol": 2.0, "reaction_entropy_at_298_K_J_mol_K": -167.4, "ωB97M-V_reaction_free_energy_at_1_bar_kJ_mol": {"100 °C": 56.9, "200 °C": 74.7, "300 °C": 92.4, "400 °C": 109.9}, "paths": [{"whole_spin": "singlet", "tries": 160, "path": "The lowest found. A lower one may exist.", "stages": [{"saddle_between": "the reactants' complex and the product, by descents on the potential, whose saddle is like this one", "imaginary_mode_cm-1": "74i", "enthalpy_over_the_free_reactants_at_298_K_kJ_mol": {"ωB97M-V": 75.8, "PW6B95-D3(BJ)": 76.4, "PBE0-D3(BJ)": 73.4, "r²SCAN-D4": 70.0, "range": "6.4 kJ/mol, 9% of their mean size", "signs": "agree"}, "of_which_zero_point_kJ_mol": 2.5, "entropy_at_298_K_J_mol_K": -185.6, "parting": ["Si–Cl 2.30 Å, order 0.76"], "forming": ["Ir–Si 2.43 Å, order 0.72", "Ir–Cl 2.71 Å, order 0.25"], "charge_on_the_first_reactants_atoms_e": 0.36, "structure_Å": "Ir 0.00 0.00 0.00; C -0.07 -4.15 1.18; H -1.00 -4.40 0.65; H 0.77 -4.48 0.54; H -0.04 -4.67 2.14; C 0.00 -2.65 1.34; O 0.08 -2.02 0.22; C -0.03 -2.08 2.61; H -0.09 -2.77 3.46; C 0.08 -0.72 2.92; C 0.12 -0.27 4.36; H 0.98 0.39 4.51; H -0.79 0.31 4.56; H 0.16 -1.12 5.06; O 0.16 0.23 2.07; C 0.80 -0.30 -1.65; O 1.37 -0.57 -2.59; C 0.22 1.86 -0.12; O 0.39 2.98 -0.13; Cl -2.54 -0.50 0.82; Si -2.05 0.43 -1.22; H -2.87 1.59 -0.83; H -2.63 -0.72 -1.93; Cl -1.22 1.44 -2.95"}]}], "rates": {"°C": [100, 200, 300, 400], "log10_rate_constant_cm3_per_molecule_and_s": {"ωB97M-V": [-26.8, -24.4, -22.7, -21.6], "PW6B95-D3(BJ)": [-26.8, -24.4, -22.8, -21.6], "PBE0-D3(BJ)": [-26.4, -24.1, -22.5, -21.4], "r²SCAN-D4": [-25.9, -23.7, -22.2, -21.1], "range": [0.9, 0.7, 0.6, 0.5]}, "ωB97M-V_log10_chance_per_collision": [-17.2, -14.8, -13.2, -12.1], "ωB97M-V_limited_at_300_°C_by": "a saddle", "ωB97M-V_tunnelling_factor_at_the_highest_saddle": [1.0, 1.0, 1.0, 1.0]}, "doubts": ["A single product has to lose its energy in collisions, so at a reactor's low pressure the rate can be far lower, or the product may fall apart in another way.", "Some of these results are doubtful; see the notes after them."], "notes_on_the_results": {"doubts": ["On the potential the singlet saddle's descent towards the reactants stops in a strained form, about 53 kJ/mol over them. The way between the two wasn't sought, so the barrier may be higher."]}, "run_times": ["search over shapes, conformers and spins, with the learned potential OrbMol-v2, 3 runs (5 to 24 atoms): 13 to 150 s each on 4 vCPUs (AMD EPYC, Intel Xeon).", "ωB97X-D3(BJ) relaxations and vibrations, and single points in four functionals, in PySCF, 2 runs (19 to 24 atoms): 1,615 to 4,837 s each on 16 vCPUs (AMD EPYC).", "ωB97X-D3(BJ) relaxations and vibrations, and single points in four functionals, in PySCF (5 atoms): 66 s on 4 vCPUs (AMD EPYC).", "search for a reaction's path, with the learned potential OrbMol-v2, 2 runs (24 atoms): 927 to 1,199 s each on 16 vCPUs (AMD EPYC).", "ωB97X-D3(BJ) saddle search and vibrations, and single points in four functionals, in PySCF (24 atoms): 4,126 s on 16 vCPUs (AMD EPYC)."]}